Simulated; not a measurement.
{"formula": "Ba3Bi(BO3)3", "space_group": "R-3", "property": "effective masses", "method": {"name": "r²SCAN without spin–orbit coupling or phonons, as the bare bands' conductivity masses, averaged over each edge's carriers at 300 K", "program": "The DFT code and BoltzTraP2 26.3.1"}, "notes": ["A carrier's mass is the harmonic mean over directions.", "The distance to the next band is the least at one k-point, among the states within 0.1 eV of the edge.", "Spin–orbit coupling on its heavy atoms can change the masses markedly.", "Coordinates of k are in the reciprocal axes of the conventional cell.", "The remaining notes are on the crystal's structure and ground state.", "With spin–orbit coupling a gap in r²SCAN is usually too narrow, so it needn't be nearer the real one than the gap without."], "caution": "Some of these results are doubtful; see the notes after them.", "values": {"electron_mass_mₑ": 2.6, "electron_masses_by_direction_mₑ": {"in the ab plane": 3.0, "along c": 2.0}, "electron_density_of_states_mass_mₑ": 4.5, "effective_density_of_conduction_states_at_300_K_per_cm3": 2.4e+20, "conduction_bottom_at": "zone-boundary point k = (0.5, 0.5, 0)", "distance_to_the_next_conduction_band_eV": 0.36, "hole_mass_mₑ": 8.7, "hole_masses_by_direction_mₑ": {"in the ab plane": 9.7, "along c": 7.3}, "hole_density_of_states_mass_mₑ": 8.3, "effective_density_of_valence_states_at_300_K_per_cm3": 6e+20, "valence_top_at": "near k = (0.99, −0.95, 0.07)", "distance_to_the_next_valence_band_eV": 0.26}, "structure": {"cell": {"a": 12.983, "c": 9.657}, "sites": [["Ba", "18f", 0.0394, 0.4667, 0.3074], ["Bi", "3a", 0, 0, 0], ["Bi", "3b", 0, 0, 0.5], ["B", "18f", 0.0576, 0.1968, 0.2381], ["O", "18f", 0.0058, 0.2569, 0.1839], ["O", "18f", 0.0386, 0.879, 0.1554], ["O", "18f", 0.0535, 0.1775, 0.3804]], "relaxed_in": "r²SCAN", "starting_structure": "a guess, made by putting other elements into another crystal's structure, and relaxing or resizing it with learned potentials"}, "ground_state": {"method": "r²SCAN", "program": "dft", "energy_above_hull_meV_per_atom": 0, "magnetic_order": "none"}, "notes_on_the_results": {"notes": ["The remaining notes are on the crystal's structure and ground state.", "Without spin–orbit coupling, a wide gap in r²SCAN of an oxide of Bi is typically within about 10% of the measured edge of absorption."], "on_the_method": {"known_error": "We have no test on bands as narrow as its holes', whose masses depend strongly on the functional, and whose real carriers often hop as small polarons."}}, "run_times": {"this_property": ["r²SCAN single point with band energies, 5 runs (32 atoms, 3×3×3 k-mesh): from 12 s (bands at 23 k-points) to 77 s (bands at 320 k-points) on 16 vCPUs (AMD EPYC), summing to 3.4 min.", "r²SCAN single point with band energies (32 atoms, 3×3×3 k-mesh, bands at 1 k-point): 13 s on 4 vCPUs (AMD EPYC).", "BoltzTraP2, band interpolation and Boltzmann transport (32 atoms, 5 bands, 344 irreducible k-points): 3 s on 4 vCPUs (Intel Xeon).", "Together these used 56 vCPU-minutes."]}}